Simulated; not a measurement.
{"material": "I4₁/amd Mo₂N(101) on R-3m YOF(0001)", "family": "metals on semiconductors and insulators", "design": {"substrate": "YOF", "film": "Mo2N", "fit": 1}, "method": "One abrupt interface between two stoichiometric slabs in vacuum, at 0 K, with the film strained to the substrate. Indices are on the axes of each space group's standard setting. Each crystal was relaxed beforehand in r²SCAN+rVV10 in VASP. The learned potential PET-MAD ranked its faces and endings, and with D3 chose the arrangement, and but for magnetic metals and some other magnets set the film's thinning and inner displacements and each slab's far face, which DFT holds as they are. r²SCAN+rVV10 in our DFT code (PAW, 480 eV, dipole correction) relaxed up to 6 Å on each side of the interface, and the same atoms of each slab alone, for up to three pairs of endings. The values are those of the pair with the highest work of separation less the cost of its two cuts, which is the potential's less what the bare slabs gain in DFT. Band edges are those of the unstrained bulk crystals in HSE06, plus any spin–orbit shift from r²SCAN in VASP, lined up by the atoms' potentials in each slab's middle, and followed to the interface along any field there.", "check_against_measurements": {"summary": "The barriers were compared with published measurements on 249 pairs, whatever face was measured and with a pair's two barriers related by its measured gap, and were 0.45 eV off for electrons and 0.53 for holes (root mean square), with the largest misses on wide gaps. Their differences between two substrates under one metal beat predicting none, though for electrons only narrowly without the gaps of over 5 eV, but those between two metals on one substrate didn't: they were 0.44 eV off against 0.38, though 70% of those measured at 0.2 eV or more had the right sign. The works were compared with those of 62 pairs, mostly from liquid drops on ceramics or glass and then raised by 28% (the median by which the solid metals' calculated surface energies exceed their liquids' measured surface tensions), and were 0.76 J/m² too high on average, most of all on nitrides, SiC and diamond, and their differences were worse than predicting none (1.04 against 0.54 J/m²). The dipole is unchecked. Where two metals' barriers were calculated to differ by 0.65 eV or more, the measured difference was typically a third of that, so a ranking of metals is the calculation's, and may not hold in real contacts. The 25 electron barriers that were calculated at 0.6 eV or less, with 1.5 eV or more for holes, were 0.5 eV too low on average. About a fifth of the library was added after this comparison: most of its magnets, ordered alloys and semimetals, every crystal of over 24 atoms, and those with Pr, Nd or a noble gas. Eleven electron barriers with those metals, seven of them Cr's, were then 0.77 eV off, or 0.43 without Cr on BN, which was 2.2 eV too low. Three more were stopped unfinished.", "properties": {"electron barrier": {"bar": "missed, with an error in a change of substrate of 0.63 eV, against a bar of 0.40 and 1.31 for predicting no change", "least_change_taken_as_resolved": "0.65 eV"}, "hole barrier": {"bar": "missed, with an error in a change of substrate of 0.80 eV, against a bar of 0.40 and 1.71 for predicting no change", "least_change_taken_as_resolved": "0.8 eV"}}, "failed": {"a barrier's change between two metals on one substrate": "an error of 0.44 eV, against a bar of 0.40 and 0.38 for predicting no change", "work of separation": "an error in a change of 1.04 J/m², against a bar of 0.45 and 0.54 for predicting no change"}}, "known_limit": "Against measurements of liquid metals on crystals with a gap, this method's works of separation did worse than predicting no change. They are those of ideal, clean faces, and can be many times the measured ones, above all on diamond, SiC and nitrides. Our DFT code often warns that a k-mesh, which is shifted off Γ, lacks the crystal's symmetry. For 107 bulk crystals with that warning, the HSE06 gaps were within 0.1 eV of VASP's. Its effect on the slabs is untested.", "warnings": ["Nothing tests how far the two crystals would react in time, or whether this interface could be grown. Other faces, endings or oxygen contents can give very different values."], "caution": "Some of these results are doubtful; see the notes after them.", "substrate": {"formula": "YOF", "space_group": "R-3m", "lattice_lengths_A": [3.786, 3.786, 18.832], "face": "(0001)", "cells_in_the_ending": 1, "outer_planes_before_relaxing": "F, Y at 1.0 Å, O at 1.6 Å", "on_the_relaxed_bare_face": "each element's outermost atom lies at a depth of 0.0 Å for F, 1.1 Å for Y and 1.6 Å for O", "hse06_gap_eV": 6.66, "r2scan_rvv10_gap_without_spin_orbit_coupling_eV": 5.47, "spin_orbit_coupling_included": true, "bare_ionisation_energy_eV": 7.53, "bare_electron_affinity_eV": 0.87}, "film": {"formula": "Mo2N", "space_group": "I4_1/amd", "lattice_lengths_A": [4.255, 4.255, 7.913], "face": "(101)", "cells_in_the_ending": 1, "outer_planes_before_relaxing": "Mo, Mo at 0.8 Å, MoN at 1.8 Å, MoN at 2.8 Å", "on_the_relaxed_bare_face": "each element's outermost atom lies at a depth of 0.0 Å for Mo and 0.4 Å for N", "note": "The lattice lengths are the unstrained crystal's, and the bare levels the strained film's.", "bare_work_function_eV": 4.02}, "fit": "4 cells of Mo₂N(101) on 6 of YOF(0001), with [1-3-1] along [1-210], in 74.5 Å² and 204 atoms; the film is strained by +0.9% and −3.4% in the plane and +1.4% along its normal", "values": {"electron_barrier_eV": 1.91, "hole_barrier_eV": 4.75, "work_of_separation_J_per_m2": 0.82, "shortest_distance_across_A": 2.18, "interface_dipole_eV": 1.23}, "standard_errors": {"work_of_separation_J_per_m2": 0.13, "electron_barrier_eV": 0.25, "hole_barrier_eV": 0.25, "interface_dipole_eV": 0.3, "shortest_distance_across_A": 0.01}, "definitions": {"electron_barrier_eV": "The substrate's conduction edge less the Fermi level.", "hole_barrier_eV": "The Fermi level less the substrate's valence edge.", "work_of_separation_J_per_m2": "The energy to part the interface into two relaxed slabs, with the film still strained.", "shortest_distance_across_A": "The shortest distance between an atom of the substrate and one of the film.", "interface_dipole_eV": "How far joining raises the film's levels against the substrate's, from where a common vacuum level puts them.", "standard_errors": "Rough allowances for tied endings, a field in a slab, charge in r²SCAN's bands or a semimetal's gap on the k-mesh. They aren't statistical, and leave out the method's own error."}, "search": ["the learned potential PET-MAD, with D3's dispersion, relaxed 48 placings of 3 pairs of endings, and has a work of separation of 1.08 J/m² for this one", "YOF ends, before relaxing and in one cell of its face, in F, Y at 1.0 Å, O at 1.6 Å", "Mo₂N ends, before relaxing and in one cell of its face, in Mo, Mo at 0.8 Å, MoN at 1.8 Å, MoN at 2.8 Å"], "other_endings": ["in the same DFT with Mo₂N ending in MoN, Mo at 1.0 Å, Mo at 1.8 Å, MoN at 2.8 Å, which ranks 0.02 J/m² behind: electron barrier 2.42 eV, hole barrier 4.24 eV, dipole +0.64 eV and work of separation 0.56 J/m², with a bare work function of 3.92 eV for Mo₂N and Mo–F nearest across (its joined cell's furthest atom, of F, moved 0.65 Å)", "in the same DFT with Mo₂N ending in MoN, MoN at 1.0 Å, Mo at 2.0 Å, Mo at 2.8 Å, which ranks 0.29 J/m² behind: electron barrier 2.21 eV, hole barrier 4.45 eV, dipole +0.89 eV and work of separation 0.58 J/m², with a bare work function of 3.98 eV for Mo₂N and Mo–F nearest across (its joined cell's furthest atom, of F, moved 1.86 Å; less sure, for a rearranged joined cell)", "another pair of endings ties with the first, in this ranking or in the potential's alone, so its values could have come first"], "bonding": "shortest distance across 2.18 Å (Mo–F, the film's atom first); contacts within 1.17 times their covalent radii and 0.7 Å of both atoms' shortest: Mo–F 8.1 per nm² at 2.18–2.37 Å, Mo–Y 1.3 per nm² at 3.79 Å", "structure": {"cell_A": [[-7.572, 0.0, 0.0], [1.893, -9.836, 0.0], [0.0, 0.0, 48.0]], "symbols": "F Y O O Y F F Y O O Y F F Y O O Y F F Y O O Y F F Y O O Y F F Y O O Y F F Y O O Y F F Y O O Y F F Y O O Y F F Y O O Y F F Y O O Y F F Y O O Y F F Y O O Y F F Y O O Y F F Y O O Y F F Y O O Y F F Y O O Y F F Y O O Y F Mo N N Mo Mo Mo Mo N N Mo Mo Mo Mo N N Mo Mo Mo Mo N N Mo Mo Mo Mo N N Mo Mo Mo Mo N N Mo Mo Mo Mo N N Mo Mo Mo Mo N N Mo Mo Mo Mo N N Mo Mo Mo Mo N N Mo Mo Mo Mo N N Mo Mo Mo Mo N N Mo Mo Mo Mo N N Mo Mo Mo Mo N N Mo Mo Mo Mo N N Mo Mo Mo Mo N N Mo Mo Mo", "substrate_atoms": 108, "positions_from_the_learned_potential_A": [[-1.89, -5.46, 7.24], [-3.79, -4.37, 8.3], [-3.78, -6.56, 8.87], [-3.79, -4.37, 10.56], [-5.68, -3.28, 11.12], [-1.89, -5.46, 12.18], [-1.89, -3.28, 13.54], [-1.89, -5.46, 14.58], [-3.79, -4.37, 15.14], [-1.89, -5.46, 16.86], [-3.79, -4.37, 17.41], [-3.79, -6.56, 18.46], [-3.78, -4.37, 19.87], [-5.68, -3.27, 20.85], [-1.92, -5.5, 21.5], [-1.91, -3.35, 23.21], [-1.88, -5.5, 23.78], [-3.97, -4.44, 24.89], [-3.78, -2.18, 7.24], [-5.68, -1.09, 8.3], [-5.68, -3.28, 8.87], [-5.68, -1.09, 10.56], [1.89, -9.84, 11.12], [-3.79, -2.19, 12.18], [-3.79, -0.0, 13.54], [-3.79, -2.19, 14.58], [-5.68, -1.09, 15.14], [-3.79, -2.19, 16.86], [-5.68, -1.09, 17.41], [-5.68, -3.28, 18.46], [-5.68, -1.1, 19.87], [-5.66, -9.81, 20.83], [-3.77, -2.2, 21.46], [-3.82, -0.01, 23.11], [-3.75, -2.18, 23.69], [-5.67, -1.07, 24.78], [-5.68, -5.46, 7.24], [0.0, -4.37, 8.3], [0.0, -6.56, 8.87], [0.0, -4.37, 10.56], [-1.89, -3.28, 11.12], [-5.68, -5.46, 12.18], [-5.68, -3.28, 13.54], [-5.68, -5.46, 14.58], [0.0, -4.37, 15.14], [-5.68, -5.46, 16.86], [-0.0, -4.37, 17.41], [0.0, -6.56, 18.46], [-0.01, -4.37, 19.89], [-1.9, -3.31, 20.87], [-5.66, -5.45, 21.44], [-5.69, -3.25, 23.16], [-5.72, -5.4, 23.63], [0.0, -4.27, 24.85], [0.0, -2.18, 7.24], [-1.89, -1.09, 8.3], [-1.89, -3.28, 8.87], [-1.89, -1.09, 10.56], [-1.89, -9.84, 11.12], [0.0, -2.19, 12.18], [-0.0, -0.0, 13.54], [0.0, -2.19, 14.58], [-1.89, -1.09, 15.14], [-0.0, -2.19, 16.86], [-1.89, -1.09, 17.41], [-1.89, -3.28, 18.46], [-1.89, -1.11, 19.86], [-3.79, -0.01, 20.82], [-0.02, -2.17, 21.46], [-5.62, -9.76, 23.15], [-0.02, -2.13, 23.64], [-1.87, -1.07, 24.55], [0.0, -8.74, 7.24], [-1.89, -7.65, 8.3], [-1.89, -9.84, 8.87], [-1.89, -7.65, 10.56], [-3.79, -6.56, 11.12], [0.0, -8.74, 12.18], [-0.0, -6.56, 13.54], [-0.0, -8.74, 14.58], [-1.89, -7.65, 15.14], [-0.0, -8.74, 16.86], [-1.89, -7.65, 17.41], [-1.89, -9.84, 18.46], [-1.89, -7.64, 19.85], [-3.78, -6.56, 20.85], [-0.0, -8.75, 21.4], [0.03, -6.55, 23.18], [-0.02, -8.82, 23.58], [-1.66, -7.76, 24.85], [-3.78, -8.74, 7.24], [-5.68, -7.65, 8.3], [-5.68, -9.84, 8.87], [-5.68, -7.65, 10.56], [-0.0, -6.56, 11.12], [-3.79, -8.74, 12.18], [-3.79, -6.56, 13.54], [-3.79, -8.74, 14.58], [-5.68, -7.65, 15.14], [-3.79, -8.74, 16.86], [-5.68, -7.65, 17.41], [-5.68, -9.84, 18.46], [-5.68, -7.63, 19.87], [-0.02, -6.55, 20.85], [-3.77, -8.72, 21.43], [-3.83, -6.59, 23.29], [-3.73, -8.75, 23.69], [1.23, -7.9, 25.35], [-3.3, -3.64, 40.52], [-4.94, -4.88, 40.76], [-4.4, -2.13, 39.91], [-5.99, -3.44, 39.72], [-4.43, -5.64, 38.87], [-3.76, -3.04, 37.99], [-2.11, -5.37, 37.09], [-3.87, -6.45, 36.92], [-3.17, -3.83, 36.12], [-4.94, -4.91, 35.92], [-4.23, -2.34, 35.06], [-2.63, -4.61, 34.19], [-5.24, -4.49, 33.33], [-3.67, -3.14, 33.13], [-2.02, -5.46, 32.32], [-3.77, -6.57, 32.12], [-3.11, -3.95, 31.24], [-5.71, -3.8, 30.46], [-4.23, -5.95, 29.47], [-2.49, -4.79, 29.4], [-4.84, -4.56, 27.94], [-3.25, -3.15, 28.33], [-1.89, -5.59, 27.59], [-4.06, -5.81, 26.65], [-2.35, -8.56, 40.52], [-3.99, -9.8, 40.76], [-3.45, -7.05, 39.91], [-5.04, -8.36, 39.72], [-5.37, -0.72, 38.87], [-2.81, -7.95, 37.99], [-3.05, -0.45, 37.09], [-4.82, -1.53, 36.92], [-2.23, -8.74, 36.12], [-3.99, -9.83, 35.92], [-3.28, -7.25, 35.06], [-1.68, -9.53, 34.19], [-4.29, -9.41, 33.33], [-2.72, -8.06, 33.13], [-2.97, -0.54, 32.32], [-4.72, -1.65, 32.12], [-2.13, -8.85, 31.28], [-4.79, -8.76, 30.45], [-5.05, -1.13, 29.58], [-1.63, -9.59, 29.38], [-4.39, -9.56, 28.46], [-2.79, -8.08, 28.34], [-3.04, -0.4, 27.56], [-5.51, -0.66, 26.85], [0.02, -1.19, 40.52], [-1.63, -2.42, 40.76], [0.81, -9.51, 39.91], [-2.68, -0.98, 39.72], [-1.11, -3.18, 38.87], [-0.44, -0.58, 37.99], [-6.37, -2.91, 37.09], [-0.56, -3.99, 36.92], [0.14, -1.37, 36.12], [-1.62, -2.45, 35.92], [0.98, -9.71, 35.06], [-6.89, -2.15, 34.19], [-1.92, -2.03, 33.33], [-0.36, -0.68, 33.13], [-6.28, -3.0, 32.32], [-0.46, -4.11, 32.12], [0.18, -1.45, 31.28], [-2.46, -1.31, 30.37], [-0.83, -3.55, 29.54], [-6.79, -2.25, 29.45], [-1.96, -2.0, 27.07], [-0.47, -0.97, 28.39], [-6.13, -3.04, 27.78], [-0.79, -3.48, 26.7], [0.96, -6.1, 40.52], [-0.68, -7.34, 40.76], [-0.14, -4.59, 39.91], [-1.73, -5.9, 39.72], [-0.17, -8.1, 38.87], [0.5, -5.5, 37.99], [-5.42, -7.83, 37.09], [0.39, -8.91, 36.92], [1.09, -6.29, 36.12], [-0.68, -7.37, 35.92], [0.03, -4.8, 35.06], [-5.94, -7.07, 34.19], [-0.98, -6.95, 33.33], [0.59, -5.6, 33.13], [-5.34, -7.92, 32.32], [0.49, -9.03, 32.12], [1.19, -6.38, 31.24], [-1.42, -6.28, 30.44], [0.19, -8.6, 29.56], [-5.76, -7.35, 29.29], [-0.81, -7.1, 28.57], [0.84, -5.67, 28.49], [-5.29, -8.01, 27.34], [-0.47, -7.89, 26.8]], "relaxed_positions_A": [[-1.89, -5.46, 7.24], [-3.79, -4.37, 8.3], [-3.78, -6.56, 8.87], [-3.79, -4.37, 10.56], [-5.68, -3.28, 11.12], [-1.89, -5.46, 12.18], [-1.89, -3.28, 13.54], [-1.89, -5.46, 14.58], [-3.79, -4.37, 15.14], [-1.89, -5.46, 16.86], [-3.79, -4.37, 17.41], [-3.79, -6.56, 18.46], [-3.78, -4.37, 19.82], [-5.67, -3.27, 20.87], [-1.92, -5.5, 21.47], [-1.91, -3.35, 23.16], [-1.89, -5.51, 23.8], [-3.93, -4.45, 24.8], [-3.78, -2.18, 7.24], [-5.68, -1.09, 8.3], [-5.68, -3.28, 8.87], [-5.68, -1.09, 10.56], [1.89, -9.84, 11.12], [-3.79, -2.19, 12.18], [-3.79, 0.0, 13.54], [-3.79, -2.19, 14.58], [-5.68, -1.09, 15.14], [-3.79, -2.19, 16.86], [-5.68, -1.09, 17.41], [-5.68, -3.28, 18.46], [-5.68, -1.11, 19.82], [-5.65, -9.81, 20.85], [-3.77, -2.21, 21.45], [-3.82, -0.04, 23.08], [-3.76, -2.21, 23.75], [-5.67, -1.07, 24.68], [-5.68, -5.46, 7.24], [0.0, -4.37, 8.3], [0.0, -6.56, 8.87], [0.0, -4.37, 10.56], [-1.89, -3.28, 11.12], [-5.68, -5.46, 12.18], [-5.68, -3.28, 13.54], [-5.68, -5.46, 14.58], [0.0, -4.37, 15.14], [-5.68, -5.46, 16.86], [0.0, -4.37, 17.41], [0.0, -6.56, 18.46], [-0.01, -4.37, 19.84], [-1.9, -3.31, 20.9], [-5.67, -5.46, 21.43], [-5.68, -3.27, 23.12], [-5.73, -5.42, 23.67], [-0.02, -4.27, 24.74], [0.0, -2.18, 7.24], [-1.89, -1.09, 8.3], [-1.89, -3.28, 8.87], [-1.89, -1.09, 10.56], [-1.89, -9.84, 11.12], [0.0, -2.19, 12.18], [0.0, 0.0, 13.54], [0.0, -2.19, 14.58], [-1.89, -1.09, 15.14], [0.0, -2.19, 16.86], [-1.89, -1.09, 17.41], [-1.89, -3.28, 18.46], [-1.89, -1.11, 19.81], [-3.79, -0.02, 20.84], [-0.01, -2.16, 21.44], [-5.6, -9.75, 23.11], [0.01, -2.12, 23.65], [-1.85, -1.1, 24.47], [0.0, -8.74, 7.24], [-1.89, -7.65, 8.3], [-1.89, -9.84, 8.87], [-1.89, -7.65, 10.56], [-3.79, -6.56, 11.12], [0.0, -8.74, 12.18], [0.0, -6.56, 13.54], [0.0, -8.74, 14.58], [-1.89, -7.65, 15.14], [0.0, -8.74, 16.86], [-1.89, -7.65, 17.41], [-1.89, -9.84, 18.46], [-1.88, -7.64, 19.8], [-3.78, -6.57, 20.89], [-0.0, -8.76, 21.38], [0.03, -6.55, 23.12], [-0.02, -8.84, 23.6], [-1.7, -7.72, 24.71], [-3.78, -8.74, 7.24], [-5.68, -7.65, 8.3], [-5.68, -9.84, 8.87], [-5.68, -7.65, 10.56], [-0.0, -6.56, 11.12], [-3.79, -8.74, 12.18], [-3.79, -6.56, 13.54], [-3.79, -8.74, 14.58], [-5.68, -7.65, 15.14], [-3.79, -8.74, 16.86], [-5.68, -7.65, 17.41], [-5.68, -9.84, 18.46], [-5.68, -7.64, 19.82], [-0.01, -6.55, 20.87], [-3.75, -8.73, 21.4], [-3.84, -6.6, 23.23], [-3.71, -8.75, 23.74], [1.15, -7.9, 25.28], [-3.33, -3.57, 40.5], [-4.98, -4.81, 40.74], [-4.43, -2.06, 39.89], [-6.03, -3.36, 39.7], [-4.46, -5.56, 38.84], [-3.79, -2.96, 37.97], [-2.14, -5.29, 37.07], [-3.91, -6.37, 36.9], [-3.21, -3.75, 36.1], [-4.97, -4.84, 35.9], [-4.26, -2.26, 35.04], [-2.67, -4.53, 34.17], [-5.27, -4.42, 33.3], [-3.71, -3.07, 33.11], [-2.06, -5.39, 32.3], [-3.81, -6.49, 32.1], [-3.15, -3.84, 31.2], [-5.76, -3.77, 30.44], [-4.25, -5.9, 29.45], [-2.51, -4.74, 29.39], [-4.86, -4.61, 27.82], [-3.37, -3.14, 28.33], [-1.86, -5.54, 27.59], [-4.02, -5.88, 26.62], [-2.39, -8.49, 40.5], [-4.03, -9.72, 40.74], [-3.49, -6.97, 39.89], [-5.08, -8.28, 39.7], [-5.41, -0.64, 38.84], [-2.84, -7.88, 37.97], [-3.09, -0.37, 37.07], [-4.86, -1.45, 36.9], [-2.26, -8.67, 36.1], [-4.03, -9.75, 35.9], [-3.32, -7.18, 35.04], [-1.72, -9.45, 34.17], [-4.33, -9.33, 33.3], [-2.76, -7.98, 33.11], [-3.01, -0.47, 32.3], [-4.75, -1.57, 32.1], [-2.15, -8.76, 31.24], [-4.78, -8.7, 30.42], [-5.03, -1.13, 29.51], [-1.62, -9.56, 29.33], [-4.33, -9.55, 28.43], [-2.78, -8.06, 28.32], [-3.03, -0.39, 27.46], [-5.48, -0.64, 26.81], [-0.02, -1.11, 40.5], [-1.66, -2.35, 40.74], [0.77, -9.43, 39.89], [-2.71, -0.9, 39.7], [-1.15, -3.1, 38.84], [-0.48, -0.5, 37.97], [-6.4, -2.83, 37.07], [-0.6, -3.91, 36.9], [0.1, -1.29, 36.1], [-1.66, -2.38, 35.9], [0.94, -9.64, 35.04], [-6.93, -2.07, 34.17], [-1.96, -1.96, 33.3], [-0.39, -0.61, 33.11], [-6.32, -2.93, 32.3], [-0.49, -4.03, 32.1], [0.16, -1.38, 31.25], [-2.46, -1.25, 30.39], [-0.86, -3.48, 29.55], [-6.8, -2.21, 29.41], [-1.95, -2.03, 27.12], [-0.48, -0.94, 28.4], [-6.11, -3.02, 27.73], [-0.79, -3.47, 26.63], [0.93, -6.03, 40.5], [-0.72, -7.27, 40.74], [-0.17, -4.51, 39.89], [-1.77, -5.82, 39.7], [-0.2, -8.02, 38.84], [0.47, -5.42, 37.97], [-5.46, -7.75, 37.07], [0.35, -8.83, 36.9], [1.05, -6.21, 36.1], [-0.71, -7.29, 35.9], [-0.0, -4.72, 35.04], [-5.98, -6.99, 34.17], [-1.01, -6.88, 33.3], [0.55, -5.52, 33.11], [-5.37, -7.85, 32.3], [0.45, -8.95, 32.1], [1.14, -6.33, 31.22], [-1.45, -6.27, 30.43], [0.2, -8.57, 29.49], [-5.79, -7.27, 29.27], [-0.85, -7.06, 28.56], [0.8, -5.61, 28.43], [-5.29, -8.02, 27.33], [-0.53, -7.85, 26.77]], "largest_force_eV_per_A": 0.059}, "notes_on_the_results": {"warnings": ["The joined cell has rearranged, moving an atom of N in Mo₂N by 1.4 Å, and another search could end elsewhere.", "Alone, the slab of Mo₂N has rearranged, moving an atom of N by 1.4 Å, much as in the joined cell. Its bare levels are that slab's, and the work is measured against it."]}, "run_times": ["structure search with the learned potential PET-MAD and D3 (204 atoms): 426 s on 16 vCPUs (Intel Xeon).", "r²SCAN+rVV10 potentials and edges of a bulk crystal in our DFT code (6 atoms): 11 s on 16 vCPUs (AMD EPYC).", "HSE06 band edges of a bulk crystal in our DFT code (6 atoms): 9 s on 16 vCPUs (AMD EPYC).", "r²SCAN+rVV10 relaxation of a slab in our DFT code, 7 runs (96 to 204 atoms): 77 to 1,519 s each on 16 vCPUs (AMD EPYC, Intel Xeon).", "r²SCAN+rVV10 single point of a slab in our DFT code, 3 runs (204 atoms): 244 to 328 s each on 60 vCPUs (AMD EPYC, Intel Xeon).", "r²SCAN+rVV10 single point of a slab in our DFT code, 4 runs (96 to 108 atoms): 120 to 161 s each on 16 vCPUs (AMD EPYC)."]}